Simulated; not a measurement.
{"property": "local vibrational modes of a defect", "host": "zinc-blende InP", "formula": "InP", "defect": "P on a site of In paired with Si on a site of In", "symbol": "P_In–Si_In", "charge": "+1", "space_group_of_the_host": "F-43m", "series": ["Local modes of Si on a site of In paired with another defect, in zinc-blende InP", "Local modes of P_In–Si_In in zinc-blende InP, by charge", "Local modes of P_In–Si_In(+1) across hosts"], "method": "Every value is calculated by DFT, and not measured, in the plane-wave PAW program VASP 6.6.1, and is in the meta-GGA r²SCAN unless it's under another method's name. The cell has 64 sites, on the lattice of r²SCAN in our DFT code, with a shifted 2×2×2 k-mesh, a cutoff of 500 eV and the PAW files In_d, P_GW and Si. Its charge has a uniform background, and its forces no correction for that. Each run began with a rough one in PBEsol, from neutral atoms, whose mismatch in charge can set off a BRMIX warning there. The form and spin that it starts from were the lowest at this charge in HSE06, in a search of many sites, shapes and spins in our DFT code, on an earlier build, in which this charge is stable for some Fermi levels. That leaves out states whose carrier spreads into the host's bands. Such a search misses a lower form in about 4% of cases. r²SCAN relaxed that start, and moved each light atom (Si#1 and P#2) by ±0.02 Å along three axes. The other force constants began as the perfect supercell's in r²SCAN, with guessed springs for new bonds. Those that a local mode needs were then calculated, by further moves along it, until at least 95% of it lay along calculated moves. That analysis is by our own code. To compare methods, r²SCAN, the screened hybrid HSE06 and the GGAs PBEsol and RPBE were each set to relax the defect in a cell of 64 sites with one k-point, and to move it there along the highest of those modes, up to three (only the highest of a degenerate set), allowing for a small change in their shape. All keep that one lattice. Each method's own would change its values. There is no dispersion term, spin–orbit coupling, temperature or zero-point expansion of the lattice.", "lab_check": "For modes of heavier atoms, r²SCAN passed a check against 45 measured lines in semiconductors, with none in an oxide. It found no mode for one. Its harmonic values of the rest were 2.0% off on average and 9% at worst, and its changes between defects in one host were 8% off, with the right sign in 269 of the 270 that were over 3%. HSE06 was about 2% off, and PBEsol and RPBE 3 to 4% too low. Over both H and heavier atoms, 45 isotope shifts were 4.6% off. Most of the measured lines were read in abstracts, reviews and tables, and no mode in a gap of the host's bands was among them.", "known_error": "No larger cell was tried in this host. In silicon, a cell of this size with this k-mesh mostly gave wavenumbers up to 3% lower than one of 216 sites, and another structure for H beside Pt or Ag. Harder PAW files at 950 eV changed 115 defects' modes by 0.5% on average and 7% at most. Moving every atom changed three defects' by at most 0.2%. A mode near a band's edge can count as local in one cell and not in another, and one can be missed if it's weakly localised, above all in a gap, or if it lies mostly on a displaced neighbour. Under 1,000 cm⁻¹ HSE06's values, which come from its forces, are now and then rough. ", "definitions": "A local mode here lies outside the perfect crystal's phonon bands (over 1% above their top, or in a gap and 2.5% clear of them), and has at least 30% of its kinetic energy on the light atoms and their neighbours. The defect's other atoms may have modes of their own, which are given apart, and only where they were calculated and lie over 2% above the bands. The point group is that of the atoms within about 3 Å of the defect, to 0.05 Å. Modes that it makes degenerate are given as one, at their mean, since the cell's shape and its k-points can split them, and can lower the point group too. Wavenumbers are harmonic unless they're called anharmonic, and are for each element's commonest isotope. Whether a mode shows in infrared absorption or Raman scattering isn't calculated. A light atom's force constants and own wavenumbers are with every other atom held, along its three principal axes, and aren't lines of a spectrum. Its quartiles are those of the wavenumbers among which its kinetic energy along that axis is shared once all atoms move. Inside the host's bands these are rough, since they rest mostly on the perfect crystal's force constants, and are no sharp lines. A small v is a vacancy.", "notes": ["The calculated moves show that the defect has a further mode above the host's bands. It has no value here, as it lies mostly on other atoms, or wasn't calculated in full.", "It may have further local modes, whose calculation didn't settle."], "structure_in_r²SCAN": {"shape": "One Si lies on a 4-fold site of In, with 4 P at 2.21 to 2.34 Å. One P lies on a 4-fold site of In, with 4 P at 2.27 to 2.93 Å. Those two atoms are 4.52 Å apart.", "point_group": "Cs", "atoms_Å": {"Si#1": "0.000 0.000 0.000", "P#2": "3.197 3.196 -0.057", "P#3": "1.317 1.318 1.180", "P#4": "4.561 4.556 1.147", "P#5": "-1.349 -1.352 1.264", "P#6": "4.443 1.855 -1.436", "P#7": "1.857 4.441 -1.438", "P#8": "1.386 -1.253 -1.402", "P#9": "-1.253 1.389 -1.401", "In#10": "2.896 0.066 2.777", "In#11": "-2.845 0.095 2.851", "In#12": "3.122 6.014 -3.058", "In#13": "0.062 2.900 2.773"}, "largest_force_left_eV/Å": 0.003}, "electrons_in_r²SCAN": {"net_spin_μB": 0, "least_gap_within_one_spin_at_the_k_point_eV": 0.74, "energies_of_other_net_spins_above_it_unrelaxed_with_64_sites_and_one_k_point_eV": {"2 μB": 1.17}}, "top_of_the_host's_phonon_bands_in_r²SCAN": "341 cm⁻¹, from the force constants of a perfect cell of 216 sites. Those lack the long-range field of the longest longitudinal optical waves, which may lie higher, or in a gap. Without that field a gap among the optical bands can also close, and a mode in it then isn't listed.", "local_modes": [{"r²SCAN_wavenumber_cm⁻¹": 478, "degeneracy": 1, "lies": "40% above the host's phonon bands", "motion": "It mainly stretches P#3–Si#1.", "shares_of_its_kinetic_energy": {"Si#1": 0.56, "P#3": 0.39, "P#5": 0.03}, "moves_for_a_longest_of_1": {"Si#1": "-0.65 -0.65 -0.39", "P#3": "0.44 0.45 0.49", "P#5": "0.15 0.14 -0.06", "P#8": "0.02 0.06 0.04", "P#9": "0.06 0.03 0.04"}, "changes_of_bonds_with_those_moves": {"Si#1–P#3": 1.78, "Si#1–P#5": -0.76, "Si#1–P#8": -0.24, "Si#1–P#9": -0.24}, "direction_of_Si#1's_move": "12° from a ⟨111⟩ direction", "isotopes_in_r²SCAN": [{"change": "³⁰Si in place of ²⁸Si at Si#1", "wavenumber_cm⁻¹": 469, "shift_cm⁻¹": -9.0}], "by_method_with_64_sites_and_one_k_point_cm⁻¹": {"r²SCAN": 473, "HSE06": 483, "PBEsol": 444, "RPBE": 462, "r²SCAN with harder PAW files at 950 eV": 469}, "methods'_range_as_%_of_their_mean": 8.2}, {"r²SCAN_wavenumber_cm⁻¹": 417, "degeneracy": 1, "lies": "22% above the host's phonon bands", "shares_of_its_kinetic_energy": {"Si#1": 0.55, "P#5": 0.28, "P#9": 0.06, "P#8": 0.06, "P#3": 0.03}, "moves_for_a_longest_of_1": {"Si#1": "0.30 0.31 -0.90", "P#3": "0.11 0.10 0.14", "P#5": "-0.41 -0.42 0.35", "P#8": "-0.17 0.10 0.24", "P#9": "0.10 -0.18 0.26"}, "changes_of_bonds_with_those_moves": {"Si#1–P#3": 0.31, "Si#1–P#5": 1.54, "Si#1–P#8": -0.85, "Si#1–P#9": -0.87}, "direction_of_Si#1's_move": "26° from a ⟨100⟩ direction", "isotopes_in_r²SCAN": [{"change": "³⁰Si in place of ²⁸Si at Si#1", "wavenumber_cm⁻¹": 410, "shift_cm⁻¹": -7.6}], "by_method_with_64_sites_and_one_k_point_cm⁻¹": {"r²SCAN": 418, "HSE06": 428, "PBEsol": 409, "RPBE": 421, "r²SCAN with harder PAW files at 950 eV": 420}, "methods'_range_as_%_of_their_mean": 4.6}, {"r²SCAN_wavenumber_cm⁻¹": 394, "degeneracy": 1, "lies": "15% above the host's phonon bands", "shares_of_its_kinetic_energy": {"Si#1": 0.56, "P#9": 0.19, "P#8": 0.18, "P#3": 0.02}, "moves_for_a_longest_of_1": {"Si#1": "-0.71 0.70 0.01", "P#3": "0.13 -0.14 0.00", "P#5": "0.11 -0.10 -0.01", "P#8": "0.35 -0.33 -0.26", "P#9": "0.35 -0.34 0.27"}, "changes_of_bonds_with_those_moves": {"Si#1–P#8": 1.35, "Si#1–P#9": -1.34}, "direction_of_Si#1's_move": "1° from a ⟨110⟩ direction", "isotopes_in_r²SCAN": [{"change": "³⁰Si in place of ²⁸Si at Si#1", "wavenumber_cm⁻¹": 386, "shift_cm⁻¹": -7.3}], "by_method_with_64_sites_and_one_k_point_cm⁻¹": {"r²SCAN": 396, "HSE06": 402, "PBEsol": 388, "RPBE": 400, "r²SCAN with harder PAW files at 950 eV": 392}, "methods'_range_as_%_of_their_mean": 3.8}, {"r²SCAN_wavenumber_cm⁻¹": 378, "degeneracy": 1, "lies": "11% above the host's phonon bands", "shares_of_its_kinetic_energy": {"P#2": 0.42, "P#4": 0.35, "P#7": 0.09, "P#6": 0.07}, "moves_for_a_longest_of_1": {"P#2": "-0.50 -0.42 -0.76", "P#3": "0.03 0.04 0.05", "P#4": "0.66 0.64 -0.05", "P#6": "0.01 0.11 0.40", "P#7": "0.12 -0.05 0.45"}, "changes_of_bonds_with_those_moves": {"P#2–P#4": 1.71, "P#2–P#7": -0.89, "P#2–P#6": -0.73}, "direction_of_P#2's_move": "15° from a ⟨111⟩ direction"}, {"r²SCAN_wavenumber_cm⁻¹": 372, "degeneracy": 1, "lies": "9% above the host's phonon bands", "shares_of_its_kinetic_energy": {"P#2": 0.45, "P#6": 0.23, "P#7": 0.23, "P#4": 0.05}, "moves_for_a_longest_of_1": {"P#2": "-0.68 0.73 0.03", "P#4": "0.19 -0.28 0.01", "P#6": "0.57 -0.13 -0.40", "P#7": "0.14 -0.58 0.38"}, "changes_of_bonds_with_those_moves": {"P#2–P#7": -1.41, "P#2–P#6": 1.45}, "direction_of_P#2's_move": "3° from a ⟨110⟩ direction"}, {"r²SCAN_wavenumber_cm⁻¹": 225, "degeneracy": 1, "lies": "in the gap between the host's phonon bands, from 179 to 295 cm⁻¹", "shares_of_its_kinetic_energy": {"P#3": 0.22, "Si#1": 0.15, "P#2": 0.14, "In#10": 0.09, "In#13": 0.07, "P#9": 0.05, "P#8": 0.05, "P#5": 0.04}, "moves_for_a_longest_of_1": {"Si#1": "-0.57 -0.49 -0.47", "P#2": "0.47 0.50 -0.45", "P#3": "-0.19 -0.14 -0.97", "P#4": "0.19 0.20 0.01", "P#5": "-0.30 -0.29 0.11", "P#6": "0.19 0.10 -0.19", "P#7": "0.08 0.22 -0.19", "P#8": "-0.12 -0.32 -0.31", "P#9": "-0.34 -0.04 -0.32", "In#10": "0.19 -0.15 0.22", "In#11": "0.05 -0.01 0.00", "In#12": "-0.02 -0.08 0.09", "In#13": "-0.14 0.18 0.20"}, "changes_of_bonds_with_those_moves": {"Si#1–P#3": 0.17, "P#2–P#4": -0.1}, "isotopes_in_r²SCAN": [{"change": "³⁰Si in place of ²⁸Si at Si#1", "wavenumber_cm⁻¹": 224, "shift_cm⁻¹": -1.2}]}, {"r²SCAN_wavenumber_cm⁻¹": 215, "degeneracy": 1, "lies": "in the gap between the host's phonon bands, from 179 to 295 cm⁻¹", "shares_of_its_kinetic_energy": {"P#3": 0.33, "P#2": 0.21, "P#5": 0.08, "Si#1": 0.07, "P#4": 0.04, "P#7": 0.03, "P#8": 0.03, "P#6": 0.02, "In#10": 0.02}, "moves_for_a_longest_of_1": {"Si#1": "-0.20 -0.14 0.43", "P#2": "-0.56 -0.53 0.20", "P#3": "0.46 0.49 -0.74", "P#4": "-0.24 -0.22 -0.12", "P#5": "-0.20 -0.19 0.41", "P#6": "-0.18 -0.20 0.01", "P#7": "-0.24 -0.18 0.01", "P#8": "-0.20 -0.01 0.19", "P#9": "-0.06 -0.16 0.16", "In#10": "0.03 -0.10 0.09", "In#11": "0.09 -0.01 -0.07", "In#12": "0.03 0.05 -0.05", "In#13": "-0.10 0.02 0.07"}, "changes_of_bonds_with_those_moves": {"Si#1–P#3": 0.15, "P#2–P#4": 0.22, "P#2–P#7": 0.12, "P#2–P#6": 0.13}, "direction_of_P#2's_move": "14° from a ⟨110⟩ direction", "isotopes_in_r²SCAN": [{"change": "³⁰Si in place of ²⁸Si at Si#1", "wavenumber_cm⁻¹": 214, "shift_cm⁻¹": -0.5}]}, {"r²SCAN_wavenumber_cm⁻¹": 209, "degeneracy": 1, "lies": "in the gap between the host's phonon bands, from 179 to 295 cm⁻¹", "shares_of_its_kinetic_energy": {"Si#1": 0.27, "P#9": 0.21, "P#8": 0.07, "P#5": 0.06, "P#3": 0.03, "P#2": 0.02}, "moves_for_a_longest_of_1": {"Si#1": "0.49 -0.77 0.40", "P#2": "0.22 0.14 -0.03", "P#3": "0.14 -0.23 0.12", "P#4": "0.10 0.04 0.04", "P#5": "-0.02 -0.33 0.27", "P#6": "0.06 0.03 0.01", "P#7": "0.15 0.05 0.04", "P#8": "0.30 -0.39 -0.07", "P#9": "0.42 -0.57 0.45", "In#10": "-0.08 0.03 -0.10", "In#12": "-0.03 -0.05 -0.01", "In#13": "-0.02 0.07 0.02"}, "changes_of_bonds_with_those_moves": {"Si#1–P#9": 0.13}, "direction_of_Si#1's_move": "16° from a ⟨111⟩ direction", "isotopes_in_r²SCAN": [{"change": "³⁰Si in place of ²⁸Si at Si#1", "wavenumber_cm⁻¹": 207, "shift_cm⁻¹": -2.0}]}, {"r²SCAN_wavenumber_cm⁻¹": 207, "degeneracy": 1, "lies": "in the gap between the host's phonon bands, from 179 to 295 cm⁻¹", "shares_of_its_kinetic_energy": {"Si#1": 0.21, "P#8": 0.16, "P#5": 0.1, "P#2": 0.07, "In#11": 0.06, "P#3": 0.05, "In#13": 0.03}, "moves_for_a_longest_of_1": {"Si#1": "0.62 -0.20 -0.76", "P#2": "-0.38 -0.41 0.04", "P#3": "0.25 -0.01 -0.38", "P#4": "-0.14 -0.19 -0.08", "P#5": "0.40 0.19 -0.46", "P#6": "-0.11 -0.24 -0.08", "P#7": "-0.19 -0.11 -0.06", "P#8": "0.50 -0.35 -0.57", "P#9": "0.16 -0.05 -0.20", "In#10": "-0.02 -0.01 0.06", "In#11": "-0.16 0.09 0.20", "In#13": "-0.05 0.09 0.13"}, "changes_of_bonds_with_those_moves": {"P#2–P#4": 0.22, "P#2–P#7": 0.11, "P#2–P#6": 0.12}, "direction_of_Si#1's_move": "13° from a ⟨110⟩ direction", "isotopes_in_r²SCAN": [{"change": "³⁰Si in place of ²⁸Si at Si#1", "wavenumber_cm⁻¹": 205, "shift_cm⁻¹": -1.6}]}, {"r²SCAN_wavenumber_cm⁻¹": 184, "degeneracy": 1, "lies": "in the gap between the host's phonon bands, from 179 to 295 cm⁻¹", "shares_of_its_kinetic_energy": {"P#2": 0.24, "P#7": 0.15, "In#12": 0.11, "P#6": 0.04, "P#4": 0.03}, "moves_for_a_longest_of_1": {"Si#1": "0.01 -0.06 -0.14", "P#2": "0.60 -0.61 0.52", "P#3": "-0.02 0.03 -0.15", "P#4": "0.29 0.02 0.25", "P#5": "0.04 -0.01 -0.03", "P#6": "0.30 -0.30 -0.06", "P#7": "0.43 -0.46 0.49", "P#8": "0.05 -0.07 -0.09", "P#9": "-0.03 -0.01 -0.04", "In#10": "0.10 0.01 0.01", "In#11": "0.03 0.04 0.04", "In#12": "0.10 0.24 -0.22", "In#13": "-0.06 -0.01 0.04"}, "changes_of_bonds_with_those_moves": {"P#2–P#7": 0.2}, "direction_of_P#2's_move": "4° from a ⟨111⟩ direction"}], "light_atoms_in_r²SCAN": [{"atom": "Si#1", "neighbours_Å": {"P#3": 2.206, "P#5": 2.29, "P#8": 2.335, "P#9": 2.337}, "principal_axes": [{"axis": "-0.66 -0.67 -0.34", "force_constant_eV/Å²": 15.1, "own_wavenumber_cm⁻¹": 383, "quartiles_cm⁻¹": [230, 480, 480]}, {"axis": "-0.25 -0.23 0.94", "force_constant_eV/Å²": 11.7, "own_wavenumber_cm⁻¹": 337, "quartiles_cm⁻¹": [210, 420, 420]}, {"axis": "-0.71 0.71 -0.02", "force_constant_eV/Å²": 10.6, "own_wavenumber_cm⁻¹": 322, "quartiles_cm⁻¹": [210, 390, 390]}]}, {"atom": "P#2", "neighbours_Å": {"P#4": 2.271, "P#7": 2.292, "P#6": 2.292}, "principal_axes": [{"axis": "0.45 0.43 0.79", "force_constant_eV/Å²": 9.55, "own_wavenumber_cm⁻¹": 290, "quartiles_cm⁻¹": [180, 300, 380]}, {"axis": "0.70 -0.72 -0.01", "force_constant_eV/Å²": 9.17, "own_wavenumber_cm⁻¹": 284, "quartiles_cm⁻¹": [170, 290, 370]}, {"axis": "0.56 0.55 -0.62", "force_constant_eV/Å²": 6.72, "own_wavenumber_cm⁻¹": 243, "quartiles_cm⁻¹": [180, 210, 300]}]}], "bonds_by_method_with_64_sites_and_one_k_point_Å": {"mean from Si#1 to P#3 and P#5": {"r²SCAN": 2.253, "HSE06": 2.253, "PBEsol": 2.272, "RPBE": 2.259, "r²SCAN with harder PAW files at 950 eV": 2.255}, "mean from P#2 to P#4, P#7 and P#6": {"r²SCAN": 2.29, "HSE06": 2.282, "PBEsol": 2.308, "RPBE": 2.297, "r²SCAN with harder PAW files at 950 eV": 2.29}}, "host_crystal": {"primitive_cell_Å": ["2.9534 -2.9534 0.0000", "-2.9534 0.0000 -2.9533", "2.9534 2.9534 0.0000"], "supercell_matrices": {"64 sites": [[-2, -4, -2], [-2, 0, 2], [-2, 0, -2]]}}, "run_times": ["r²SCAN relaxation, force constants and local modes, in VASP, in the small cell, on a 2×2×2 k-mesh (64 atoms): 6,965 s on 32 vCPUs (AMD EPYC).", "r²SCAN relaxation and displacements, in VASP, in the small cell (64 atoms): 1,240 s on 16 vCPUs (AMD EPYC).", "HSE06 relaxation and displacements, in VASP, in the small cell (64 atoms): 2,126 s on 32 vCPUs (AMD EPYC).", "PBEsol relaxation and displacements, in VASP, in the small cell (64 atoms): 555 s on 16 vCPUs (AMD EPYC).", "RPBE relaxation and displacements, in VASP, in the small cell (64 atoms): 654 s on 16 vCPUs (AMD EPYC).", "r²SCAN relaxation and displacements, in VASP, in the small cell, with harder PAW files at 950 eV (64 atoms): 3,546 s on 16 vCPUs (AMD EPYC).", "r²SCAN single point at another spin, in VASP, in the small cell (64 atoms): 196 s on 16 vCPUs (Intel Xeon)."]}